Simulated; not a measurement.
{"formula": "Bi3Te2S", "space_group": "P-3m1", "property": "plasma frequency and Fermi velocity", "method": {"name": "r²SCAN+rVV10", "program": "The DFT code and BoltzTraP2 26.3.1", "known_error": "In our tests on 28 metals, its plasma frequencies missed the measured ones by 13% in the median and were mostly too high, most of all in the magnets Fe and FeSn, at 1.7 and 2.6 times the measured."}, "notes": ["BoltzTraP2 interpolated the bands from 3186 irreducible k-points. The sums over the Fermi surface are at 300 K, without spin–orbit coupling. The plasma frequency is Drude's, unscreened. All electrons are taken to have one mean free path λ, which isn't calculated. Correlations that make electrons heavier are left out.", "The remaining notes are on the crystal's structure and ground state.", "A crystal with this formula and space group has been made, but this one began from another, predicted structure, and needn't have the same arrangement of atoms."], "caution": "Some of these results are doubtful; see the notes after them.", "values": {"plasma_frequency_eV": 0.47, "rms_fermi_velocity_1e5_m_per_s": 2.88, "resistivity_times_mean_free_path_1e-16_ohm_m2": 740, "lowest_plasma_frequency_eV": 0.32, "highest_plasma_frequency_eV": 0.53, "resistivity_times_mean_free_path_along_best_axis_1e-16_ohm_m2": 588, "resistivity_times_mean_free_path_along_worst_axis_1e-16_ohm_m2": null}, "structure": {"cell": {"a": 4.303, "c": 24.267}, "sites": [["Bi", "2c", 0, 0, 0.136], ["Bi", "2d", "1/3", "2/3", 0.2761], ["Bi", "2d", "1/3", "2/3", 0.5351], ["Te", "2c", 0, 0, 0.3488], ["Te", "2d", "1/3", "2/3", 0.0639], ["S", "2d", "1/3", "2/3", 0.7934]], "relaxed_in": "r²SCAN+rVV10", "starting_structure": "a guess, made by putting other elements into another crystal's structure, and relaxing or resizing it with learned potentials"}, "ground_state": {"method": "r²SCAN+rVV10", "program": "dft", "energy_above_hull_meV_per_atom": 4, "magnetic_order": "none"}, "notes_on_the_results": {"notes": ["The plasma frequency is 0.53 eV in the ab plane and 0.32 along c, with a root mean square of 0.47. On their own k-mesh, these sums have 0.033 states per eV and atom at the Fermi level.", "The resistivity times λ is 588 × 10⁻¹⁶ Ω m² in the ab plane and 1500 along c, with a harmonic mean of 740. A product of over 999 isn't given as a value, since it is only rough, and the k-mesh's noise can make it far too low.", "In this method it has few carriers, whose number rests on a slight overlap of the bands, so these figures are only rough.", "The remaining notes are on the crystal's structure and ground state.", "The ground state's bands, in r²SCAN+rVV10, touch or overlap only slightly, and that functional can close a real gap."]}, "run_times": {"this_property": ["r²SCAN+rVV10 single point with band energies, 12 runs (12 atoms, 144 k-points): from 7 s (bands at 32 k-points) to 2.0 min (bands at 1,593 k-points) on 16 vCPUs (AMD EPYC), summing to 8.4 min.", "BoltzTraP2, band interpolation and Boltzmann transport, 5 runs (12 atoms, 5 bands): from 1 s (32 irreducible k-points) to 7 s (1,117 irreducible k-points) on 4 vCPUs (AMD EPYC), summing to 14 s.", "BoltzTraP2, band interpolation and Boltzmann transport (12 atoms, 5 bands, 3,186 irreducible k-points): 42 s on 32 vCPUs (AMD EPYC).", "Together these used 2.6 vCPU-hours."]}}